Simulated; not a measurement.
{"formula": "WNi9Si2", "space_group": "P4/mmm", "property": "orbital make-up of the electronic states", "method": {"name": "r²SCAN, with Löwdin's projections of the states", "program": "our DFT code", "known_error": "In our tests on 61 crystals, our DFT code and VASP agreed within 0.05 eV on a centre and 1 point on a share nine times in ten, but another choice of orbitals often changes a share by 10 to 60% of itself, and typically moves a centre by 0.1 eV, or by 0.3 for an early metal's d and 0.7 for a metal's p."}, "notes": ["Our DFT code projects the states on free atoms' orbitals, made orthogonal by Löwdin's method, and our own script averages over energy, so counts and shares are approximate.", "A shell's centre is the mean energy of the middle 80% of its filled states, over all its element's atoms, and its marks are the means around their 10% and 90% points. Its count includes its share of the bonds, so a formally empty shell has one too.", "Energies are from the Fermi level, and states are counted down to −12 eV, or −17 for W 5d and Si 3p. A shell may have gaps between its marks, so its centre is a mean and needn't be a level. Weight in a distant band can pull a mark far out, and the centre too.", "Densities of states are of both spins, and are converged to about 5%, except beside narrow peaks and in dips. Those at the Fermi level are averaged over about 0.1 eV, so beside a steep edge they take in its tail.", "The rest of the states lies in shells that aren't named, such as most elements' outer s, or in no orbital, as between the atoms. Most metals' empty p shells aren't projected on, so their neighbours' counts and shares take in part of that weight.", "These states are calculated without spin–orbit coupling, which would split W 5d."], "structure": {"cell": {"a": 3.521, "c": 10.502}, "sites": [["W", "1a", 0, 0, 0], ["Ni", "1c", 0.5, 0.5, 0], ["Ni", "2e", 0, 0.5, 0.5], ["Ni", "2h", 0.5, 0.5, 0.3358], ["Ni", "4i", 0, 0.5, 0.1724], ["Si", "2g", 0, 0, 0.3419]], "relaxed_in": "r²SCAN", "starting_structure": "a guess, made by putting other elements into a structure that a learned potential had relaxed, and scaling its cell"}, "values": {"filled_shells": {"W 5d": {"electrons_per_atom": 5.1, "centre_eV": -4.25, "lower_mark_eV": -6.2, "upper_mark_eV": -1.3}, "Ni 3d": {"electrons_per_atom": 8.8, "centre_eV": -2.6, "lower_mark_eV": -4.7, "upper_mark_eV": -1.0}, "Si 3p": {"electrons_per_atom": 3.1, "centre_eV": -5.29, "lower_mark_eV": -7.9, "upper_mark_eV": -2.1}}, "states_at_the_fermi_level_per_eV_per_atom": 0.72, "mean_states_per_eV_per_atom_in_ranges_from_the_fermi_level": {"−1.5 to 0 eV": 1.0, "−0.3 to 0 eV": 0.42, "0 to 0.3 eV": 1.02, "0 to 1.5 eV": 0.66}, "shares_at_the_fermi_level_percent": {"Ni 3d": 64, "W 5d": 20, "Si 3p": 10, "the rest": 6}, "states_at_the_fermi_level_per_eV_per_atom_of_its_element": {"W 5d": 1.73, "Ni 3d": 0.62, "Si 3p": 0.43}}, "ground_state": {"method": "r²SCAN", "program": "our DFT code", "energy_above_hull_meV_per_atom": 49, "magnetic_order": "none"}, "notes_on_the_results": {"notes": ["Within 1.5 eV of the Fermi level the density of states, per eV and atom and averaged over about 0.1 eV, is highest (2.13) at the lower end of that range. Within 1.5 eV of the Fermi level it is lowest (0.22) at −0.30 eV."]}, "run_times": {"this_property": ["Our DFT code, r²SCAN single point with density of states (12 atoms, 400 k-points, 2,527-point k-mesh for the density of states): 54 s on 16 vCPUs (Intel Xeon)."]}}